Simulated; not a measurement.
{"property": "cleavage with guests", "host": "Ru", "host_structure": "hcp", "plane": "(0 0 0 1)", "guest": "H between sites", "coverage": "3.95 per nm², which is 1 in 4 of the plane's own cells", "series": ["The cleavage of hcp Ru on (0 0 0 1), with guests between sites, 1 in 4 cells", "The cleavage of hcp Ru on (0 0 0 1), with H between sites"], "definition": "The guests lie in an ordered sheet at the cut. The work of separation is the energy to part the crystal at a cut, per unit area, and so is the sum of the two new faces' energies. The rigid one moves the two sides apart with no atom relaxed, and the traction is its slope with the opening. The relaxed work's change for each guest is the guest's energy on the new face less that in the crystal, which is the segregation energy in Rice and Wang's theory of embrittlement. A negative one weakens the crystal. The number of guests is fixed, as in a fast fracture, and every cell is neutral. The relaxed work takes them from their lowest form in the crystal to their lowest on a face, and the rigid one parts the crystal as it has relaxed around them. The rigid values are those of one cut. The cut one layer further along, or one that leaves the guests on the other half, can be weaker. Other defects of the same atoms in the crystal, such as a guest on a host atom's site, with that atom pushed out, weren't searched, and may be lower. The z axis is the plane's normal, so a slab's upper face is (0 0 0 1).", "method": "r²SCAN in VASP 6.6.1 (a patched build), on 32 sites that are 17.0 Å thick, in a cell of 5.41 × 5.41 Å at 60°, with about 12.5 Å of vacuum once they're apart. The learned potential PET-MAD ranked the plane's cuts, of which r²SCAN's lowest was taken, and searched the clean faces for a reconstruction in this cell. It then relaxed the guest from a grid over the faces and from just under them, and from the crystal's empty spheres near the cut, in 139 relaxations. r²SCAN relaxed the lowest forms, and every value and structure here is DFT's. In the crystal the plane's lattice and the cell's lean were held, and its height relaxed on the coarser mesh, so the traction at no opening isn't quite zero. The guest was given no moment of its own in its relaxations. In the guest's relaxations, the host's own atoms were given moments only on a face whose clean form has some. Proposed forms in which a layer peels off, or a whole dense plane of a clean face slides onto other sites, were left out, since in a metastable crystal they begin another phase. The slab's middle, with 8 of its atoms, was held as in the crystal. The rest was relaxed on 25 k-points, and the energy is on 75 k-points, with Methfessel–Paxton smearing of 0.16 eV and, where its faces differ, a dipole correction. A relaxation had that only if the slab has a gap and its two vacuum levels differ by over 1 eV. The closed cell has the same points in the plane, and its cut was opened by lengthening its third vector, with fewer points along that as it opens, which can move the curve's tail by up to 3% of the work. All values are from plane waves to 600 eV and the PAW datasets Ru_sv_GW and H_GW. Stresses were corrected for the basis's Pulay stress. Moments, parallel on each face, were tried on any d elements among the atoms that lose bonds. A magnetic state is given if it's over 4 meV lower, so where moments are just setting in, a traction can be too high by a few per cent of the peak. PBEsol, RPBE and r²SCAN+rVV10 repeated the key energies, and the traction at r²SCAN's peak, as single points on its structures, strained to their own lattices, but for r²SCAN+rVV10, which is on r²SCAN's. The other functionals had the starting moments of r²SCAN's magnetic states, and tried no others. Bader's charges are from critic2. Neighbours are listed out to 3.22 Å, or to 1.22 times the nearest one's distance if that is more, and gaps are those on the k-mesh. There is no spin–orbit coupling, zero-point motion or temperature.", "known_errors": "On the cases calculated so far, the main method passed its check against published measurements, most of them taken from abstracts or at second hand: against hydrogen's measured heats of adsorption on metals, less those of solution, the sign was right in 16 of 16. The size was off by 27% (0.19 eV) at the median of 16, and typically 1.3 times the measured one, and the order was right in 96% of the pairs whose measurements differ by over 30%. In a few tests, a finer k-mesh, a thicker slab or single points in a second code, our DFT code, moved a guest's change in the relaxed work by about 0.01 eV, or under 1% of its cell's work. A harder search of 9 random cases moved none by over 0.01 eV. Those forms are included, but a face, or a guest on a site, may have a lower one too. The changes in the rigid work and the traction depend far more on the guest's form, and on how it lies to the cut: with N in AlN, two equally low forms give the first as 0.0 and −1.0 eV. ", "change_in_the_relaxed_work_eV_per_guest": {"r2SCAN": -1.0, "PBEsol": -0.95, "RPBE": -0.92, "r2SCAN+rVV10": -0.98}, "agreement_on_that_change": "The methods agree on the sign. They span 0.08 eV, or 8% of their mean size.", "change_in_the_relaxed_work_percent": {"r2SCAN": -11.1, "PBEsol": -9.9, "RPBE": -11.7, "r2SCAN+rVV10": -9.4}, "change_in_the_rigid_work_eV_per_guest": {"r2SCAN": -1.06, "PBEsol": -1.01, "RPBE": -0.97, "r2SCAN+rVV10": -1.05}, "change_in_the_peak_traction_percent": {"r2SCAN": -8.1, "PBEsol": -7.2, "RPBE": -7.7, "r2SCAN+rVV10": -7.7}, "agreement_on_the_traction's_change": "The methods agree on the sign. They span 0.9 percentage points, or 12% of their mean size.", "relaxed_work_of_separation_J_per_m2": {"with_guests": {"r2SCAN": 5.1, "PBEsol": 5.51, "RPBE": 4.3, "r2SCAN+rVV10": 5.91}, "clean": {"r2SCAN": 5.74, "PBEsol": 6.12, "RPBE": 4.87, "r2SCAN+rVV10": 6.53}}, "peak_traction_GPa": {"with_guests": {"r2SCAN": 36.4, "PBEsol": 39.1, "RPBE": 32.2, "r2SCAN+rVV10": 38.8}, "clean": {"r2SCAN": 39.6, "PBEsol": 42.1, "RPBE": 34.9, "r2SCAN+rVV10": 42.0}}, "cut": {"bonds_broken_in_the_cell": "12 Ru–Ru of 2.64 Å", "outermost_atoms": "4 Ru on both faces", "gap_between_its_atomic_planes_ang": 2.13}, "perfect_crystal_r2SCAN": {"space_group": "P6_3/mmc (194)", "conventional_cell_to_which_the_indices_refer": {"a_ang": 2.704, "c_ang": 4.26, "gamma": 120.0}, "atoms": [{"element": "Ru", "neighbours_ang": "6 Ru at 2.641, 6 Ru at 2.704", "bader_charge_e": 0.0}]}, "guest_in_the_crystal_r2SCAN": {"distance_from_the_cut's_middle_ang": 0.0, "neighbours_ang": "6 Ru at 1.935", "bader_charge_e": -0.22, "expansion_along_the_normal_on_the_coarser_mesh_ang": -0.02, "that_on_the_finer_mesh_estimated_from_its_remaining_stress_ang": 0.05, "starts_on_the_coarser_mesh": [{"start": "one of the search's", "ended": "as the one given"}, {"start": "one of the search's", "energy_eV": 0.48, "distance_from_the_cut's_middle_ang": 0.53, "neighbours_ang": "4 Ru at 1.735, 1 Ru at 2.667, 6 Ru at 3.155, 3 Ru at 3.167"}, {"start": "a shake of the best", "energy_eV": 0.0}], "structure": {"cell_ang": [[5.408, 0.0, 0.0], [2.704, 4.684, 0.0], [0.0, 0.0, 17.021]], "atoms_ang": ["Ru -1.339 -0.757 1.094", "Ru -1.339 0.767 3.220", "Ru -1.339 -0.796 5.332", "Ru -1.339 0.767 7.455", "Ru -1.339 -0.794 9.576", "Ru -1.339 0.767 11.700", "Ru -1.339 -0.791 13.821", "Ru -1.339 0.767 15.947", "Ru -0.019 1.528 1.094", "Ru 0.010 3.111 3.209", "Ru 0.014 1.548 5.332", "Ru 0.013 3.109 7.454", "Ru 0.013 1.547 9.576", "Ru 0.014 3.108 11.697", "Ru 0.010 1.545 13.821", "Ru -0.019 3.127 15.936", "Ru 1.365 -0.795 1.083", "Ru 1.365 0.762 3.209", "Ru 1.365 -0.795 5.330", "Ru 1.365 0.766 7.454", "Ru 1.365 -0.795 9.575", "Ru 1.365 0.768 11.697", "Ru 1.365 -0.795 13.810", "Ru 1.365 0.729 15.936", "Ru 2.750 1.528 1.094", "Ru 2.721 3.111 3.209", "Ru 2.717 1.548 5.332", "Ru 2.718 3.109 7.454", "Ru 2.718 1.547 9.576", "Ru 2.717 3.108 11.697", "Ru 2.721 1.545 13.821", "Ru 2.750 3.127 15.936", "H 1.365 2.328 0.004"]}}, "guest_on_a_face_r2SCAN": {"face": "upper", "height_over_the_host's_outermost_atom_ang": 1.07, "neighbours_ang": "3 Ru at 1.894", "bader_charge_e": -0.28, "work_function_eV": {"upper_face": 5.04, "lower_face": 4.99}, "starts_on_the_coarser_mesh": [{"start": "one of the search's", "energy_eV": 0.08, "face": "upper", "height_over_the_host's_outermost_atom_ang": 1.0, "neighbours_ang": "3 Ru at 1.886, 1 Ru at 3.070"}, {"start": "one of the search's", "ended": "as the one given"}, {"start": "a shake of the best", "energy_eV": 0.0}], "structure": {"cell_ang": [[5.408, 0.0, 0.0], [2.704, 4.684, 0.0], [0.0, 0.0, 27.4]], "atoms_ang": ["Ru -1.350 -0.781 6.338", "Ru -1.352 0.780 8.380", "Ru -1.351 -0.781 10.518", "Ru -1.351 0.780 12.641", "Ru -1.351 -0.781 14.771", "Ru -1.352 0.780 16.889", "Ru -1.356 -0.778 19.037", "Ru -1.347 0.783 21.090", "Ru 0.001 1.561 6.336", "Ru 0.001 3.123 8.380", "Ru 0.001 1.561 10.518", "Ru 0.001 3.122 12.641", "Ru 0.001 1.561 14.771", "Ru 0.001 3.124 16.889", "Ru 0.001 1.561 19.002", "Ru 0.001 3.118 21.090", "Ru 1.352 -0.781 6.338", "Ru 1.353 0.780 8.380", "Ru 1.353 -0.781 10.518", "Ru 1.353 0.780 12.641", "Ru 1.353 -0.781 14.771", "Ru 1.354 0.780 16.889", "Ru 1.358 -0.778 19.037", "Ru 1.349 0.783 21.090", "Ru 2.705 1.562 6.338", "Ru 2.705 3.122 8.383", "Ru 2.705 1.561 10.518", "Ru 2.705 3.122 12.641", "Ru 2.705 1.561 14.771", "Ru 2.705 3.122 16.903", "Ru 2.705 1.556 19.037", "Ru 2.705 3.122 21.065", "H 5.409 4.684 22.156"]}}, "clean_slab_r2SCAN": {"work_function_eV": 4.99, "largest_move_from_the_crystal's_sites_ang": 0.09}, "rigid_opening_with_guests_r2SCAN": {"columns": ["opening_ang", "energy_J_per_m2", "traction_GPa"], "rows": ["0 | 0.0 | -1.39", "0.25 | 0.44 | 30.2", "0.45 | 1.114 | 36.1", "0.52 | 1.365 | 36.4", "0.65 | 1.83 | 35.6", "0.9 | 2.666 | 31.2", "1.4 | 3.914 | 19.0", "2.2 | 4.836 | 6.25", "apart | 5.243 | –"]}, "rigid_opening_clean_r2SCAN": {"columns": ["opening_ang", "energy_J_per_m2", "traction_GPa"], "rows": ["0 | 0.0 | 0.15", "0.25 | 0.514 | 33.9", "0.45 | 1.261 | 39.5", "0.5 | 1.456 | 39.6", "0.65 | 2.04 | 38.6", "0.9 | 2.95 | 34.0", "1.4 | 4.334 | 21.6", "2.2 | 5.421 | 7.57", "apart | 5.916 | –"]}, "run_times": ["r²SCAN relaxation of the crystal, in VASP (2 atoms): 491 s on 16 vCPUs (AMD EPYC).", "a search of cuts and their faces on the learned potential PET-MAD (8 atoms): 147 s on 16 vCPUs (AMD EPYC).", "r²SCAN relaxation of a slab, in VASP (8 atoms): 353 s on 16 vCPUs (AMD EPYC).", "r²SCAN trial of moments, in VASP (8 atoms): 485 s on 16 vCPUs (AMD EPYC).", "r²SCAN relaxation of a slab, from a shake, in VASP (8 atoms): 817 s on 16 vCPUs (AMD EPYC).", "a search of faces in a wider cell on the learned potential PET-MAD (32 atoms): 318 s on 16 vCPUs (AMD EPYC).", "r²SCAN relaxation of a slab, in VASP, 3 runs (32 to 33 atoms): 569 to 1,968 s each on 32 vCPUs (AMD EPYC).", "r²SCAN trial of moments, in VASP (32 atoms): 3,075 s on 32 vCPUs (AMD EPYC).", "r²SCAN relaxation of a slab, from a shake, in VASP, 2 runs (32 to 33 atoms): 7,187 to 9,910 s each on 32 vCPUs (AMD EPYC).", "a search of a guest's sites on the learned potential PET-MAD (32 atoms): 57 s on 16 vCPUs (AMD EPYC).", "r²SCAN single point of the closed cell, in VASP, 3 runs (32 to 33 atoms): 388 to 1,704 s each on 32 vCPUs (AMD EPYC, Intel Xeon).", "r²SCAN single point of a slab, in VASP, 4 runs (32 to 33 atoms): 1,122 to 2,926 s each on 32 vCPUs (AMD EPYC, Intel Xeon).", "r²SCAN single point of a partly opened cut, in VASP, 14 runs (32 to 33 atoms): 675 to 2,159 s each on 32 vCPUs (AMD EPYC, Intel Xeon).", "PBEsol relaxation of the crystal, in VASP (2 atoms): 73 s on 16 vCPUs (AMD EPYC).", "PBEsol single point of the closed cell, in VASP, 2 runs (32 to 33 atoms): 431 to 603 s each on 32 vCPUs (AMD EPYC).", "PBEsol single point of a slab, in VASP, 4 runs (32 to 33 atoms): 513 to 734 s each on 32 vCPUs (AMD EPYC, Intel Xeon).", "PBEsol single point of a partly opened cut, in VASP, 2 runs (32 to 33 atoms): 635 to 702 s each on 32 vCPUs (AMD EPYC).", "RPBE relaxation of the crystal, in VASP (2 atoms): 80 s on 16 vCPUs (AMD EPYC).", "RPBE single point of the closed cell, in VASP, 2 runs (32 to 33 atoms): 591 to 607 s each on 32 vCPUs (AMD EPYC).", "RPBE single point of a slab, in VASP, 4 runs (32 to 33 atoms): 513 to 809 s each on 32 vCPUs (AMD EPYC, Intel Xeon).", "RPBE single point of a partly opened cut, in VASP, 2 runs (32 to 33 atoms): 757 to 788 s each on 32 vCPUs (AMD EPYC).", "r²SCAN+rVV10 single point of the closed cell, in VASP, 2 runs (32 to 33 atoms): 766 to 1,158 s each on 32 vCPUs (AMD EPYC).", "r²SCAN+rVV10 single point of a slab, in VASP, 4 runs (32 to 33 atoms): 769 to 1,806 s each on 32 vCPUs (AMD EPYC).", "r²SCAN+rVV10 single point of a partly opened cut, in VASP, 2 runs (32 to 33 atoms): 1,229 to 1,291 s each on 32 vCPUs (AMD EPYC, Intel Xeon).", "a search of a guest's sites under the faces on the learned potential PET-MAD (32 atoms): 35 s on 16 vCPUs (AMD EPYC).", "a search of a guest's sites in the crystal on the learned potential PET-MAD (32 atoms): 82 s on 16 vCPUs (Intel Xeon).", "r²SCAN relaxation of the crystal with its guest, in VASP, 2 runs (33 atoms): 1,020 to 1,291 s each on 32 vCPUs (AMD EPYC, Intel Xeon).", "r²SCAN relaxation of the crystal with its guest, from a shake, in VASP (33 atoms): 5,366 s on 32 vCPUs (Intel Xeon)."]}